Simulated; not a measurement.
{"material": "amorphous Sb₁₅S₆₄.₆Te₂₀.₄", "family": "chalcogenide glasses", "design": {"Ge": 0, "As": 0, "Sb": 15, "Si": 0, "Ga": 0, "chalcogens": {"S": 76, "Te": 24}}, "nominal_atomic_percent": {"Sb": 15, "S": 64.6, "Te": 20.4}, "method": "One small cell of this glass. Two learned potentials were used, both NEPs fitted to r²SCAN-D3. The second is the first, fitted further with 1,739 structures of Sb with S, Se or Te. The second quenched this cell from the melt, at the density of its own larger glasses. The first's quench, which is also among the runs, only gave the glass's own record its density. r²SCAN-D3 in the DFT code relaxed the atoms without spin, with the volume held, and HSE06 was run on the result. A gap lies between a cell's highest filled and lowest empty levels at Γ. The gap without tail states leaves about four orbitals per hundred atoms out of each band. The formation energy is from the elements' crystals, with no correction. The quench is many orders of magnitude faster than any real melt's, and the glass has no hydrogen or pores, so a deposited film may be denser or lighter. This composition may crystallise or unmix when it is really melted. The potentials' structures are approximate, which can leave the gaps a little too narrow, and the second's haven't been compared with measurements. No glass with Sb and without Ge was compared with measurements.", "check_against_measurements": "None of these values has been checked against measurements.", "atoms_in_the_cell": {"S": 51, "Sb": 12, "Te": 16}, "shows_crystalline_order": false, "formation_energy_ev_per_atom": 0.018, "r2scan_gap_ev": null, "r2scan_gap_without_tail_states_ev": 1.321, "hse06_gap_ev": null, "hse06_gap_without_tail_states_ev": 1.735, "relaxation": {"converged": true, "largest_force_left_ev_per_angstrom": 0.034}, "structure_from_the_learned_potential": {"cubic_cell_side_angstrom": 13.208, "positions_angstrom": {"S": [[11.158, 9.689, 10.893], [2.824, 0.52, 6.95], [5.965, 12.895, 8.751], [6.745, 0.925, 3.995], [9.425, 0.481, 12.518], [1.563, 8.343, 3.64], [5.039, 11.426, 1.923], [3.292, 5.362, 0.152], [2.226, 2.275, 5.984], [6.518, 6.48, 0.089], [6.592, 4.852, 3.526], [1.087, 0.884, 10.374], [0.13, 4.659, 11.828], [6.211, 10.292, 4.902], [0.686, 11.193, 5.96], [8.608, 2.837, 5.919], [8.165, 4.05, 2.539], [11.925, 12.195, 8.166], [3.825, 4.72, 8.549], [3.994, 8.018, 6.791], [8.176, 0.886, 5.449], [0.99, 10.164, 12.837], [5.683, 1.268, 11.914], [4.986, 8.195, 10.21], [6.832, 2.914, 8.919], [8.647, 7.278, 10.619], [4.393, 0.14, 1.97], [0.181, 0.928, 12.148], [12.837, 3.145, 2.422], [11.36, 6.443, 2.796], [4.131, 11.381, 11.447], [11.816, 1.279, 5.385], [11.843, 12.96, 2.025], [7.009, 9.381, 7.994], [8.45, 3.892, 12.022], [12.856, 9.253, 9.917], [10.401, 12.331, 3.231], [4.03, 12.774, 5.692], [11.665, 8.136, 6.283], [7.004, 5.874, 6.999], [3.241, 7.267, 3.342], [10.192, 8.414, 7.668], [2.471, 3.654, 0.853], [0.504, 4.835, 9.832], [12.374, 6.365, 12.459], [12.825, 4.789, 5.825], [8.741, 7.69, 4.41], [7.094, 9.513, 12.913], [1.733, 11.038, 1.302], [7.605, 10.485, 6.373], [9.476, 9.288, 3.415]], "Sb": [[0.26, 1.04, 3.559], [6.3, 3.826, 5.896], [4.597, 9.84, 8.382], [6.152, 5.267, 9.253], [11.271, 4.188, 3.993], [8.946, 6.14, 12.845], [6.425, 12.268, 11.118], [10.568, 2.655, 12.485], [4.625, 9.223, 12.494], [2.553, 6.338, 9.88], [4.831, 1.68, 9.646], [13.121, 2.624, 7.001]], "Te": [[2.878, 5.125, 4.543], [10.433, 12.953, 10.208], [1.734, 7.599, 7.453], [5.521, 4.379, 12.737], [10.674, 2.441, 9.617], [2.183, 0.143, 0.664], [0.151, 6.746, 1.577], [2.615, 10.685, 4.769], [0.603, 11.598, 9.423], [3.772, 3.073, 2.833], [10.292, 6.422, 9.131], [6.351, 8.008, 4.053], [7.922, 1.575, 1.979], [11.427, 10.102, 4.802], [11.781, 10.53, 13.105], [7.339, 11.545, 1.106]]}}, "structure_relaxed_by_dft": {"cubic_cell_side_angstrom": 13.208, "positions_angstrom": {"S": [[11.465, 9.512, 11.314], [3.325, 1.095, 6.823], [5.715, 12.921, 8.808], [7.044, 1.292, 3.736], [9.589, 12.755, 12.482], [1.283, 8.694, 4.426], [4.808, 11.734, 2.34], [3.454, 4.06, 12.16], [2.291, 2.498, 5.651], [6.292, 6.421, 0.164], [6.576, 5.002, 3.76], [0.771, 0.225, 9.738], [12.902, 4.317, 11.503], [6.656, 10.667, 5.074], [0.922, 11.873, 5.842], [8.668, 2.924, 6.019], [8.31, 4.59, 2.805], [11.546, 11.42, 7.562], [3.704, 4.842, 8.809], [4.04, 7.928, 6.988], [8.153, 1.019, 5.466], [0.745, 10.167, 0.436], [5.702, 1.149, 11.95], [4.847, 8.151, 10.337], [6.582, 2.972, 8.921], [8.569, 7.266, 10.777], [4.129, 0.421, 2.221], [13.166, 0.053, 11.578], [0.181, 3.185, 2.617], [12.027, 6.443, 2.972], [4.053, 11.351, 11.59], [11.868, 1.323, 5.305], [11.703, 0.15, 1.969], [6.945, 9.54, 8.257], [8.804, 4.031, 12.47], [0.052, 9.454, 10.404], [10.265, 12.615, 3.245], [4.339, 13.103, 5.602], [11.726, 7.8, 6.623], [7.049, 5.889, 7.181], [2.411, 7.578, 3.225], [10.554, 8.102, 8.141], [2.49, 3.352, 0.602], [0.273, 4.889, 9.607], [12.122, 5.979, 12.403], [12.705, 4.678, 6.17], [8.753, 7.808, 3.742], [6.768, 9.481, 0.235], [1.5, 11.399, 1.801], [7.71, 10.799, 6.844], [9.628, 9.085, 2.417]], "Sb": [[0.394, 0.911, 3.508], [6.363, 3.806, 6.181], [4.459, 9.828, 8.508], [6.074, 5.348, 9.431], [11.627, 4.092, 4.006], [8.771, 6.321, 13.178], [6.373, 12.163, 11.079], [11.025, 1.474, 12.009], [4.429, 9.18, 12.56], [2.266, 6.416, 9.983], [4.631, 1.692, 9.774], [0.085, 2.464, 6.946]], "Te": [[2.799, 5.323, 4.43], [10.172, 12.119, 9.383], [1.667, 7.818, 7.485], [6.027, 4.09, 12.577], [10.295, 1.666, 9.302], [2.177, 0.403, 0.666], [0.466, 6.577, 1.299], [2.929, 10.974, 5.062], [0.603, 11.177, 8.459], [4.211, 4.177, 2.44], [10.368, 6.206, 9.682], [6.45, 8.429, 4.23], [8.327, 2.255, 1.94], [11.02, 10.44, 3.899], [11.531, 10.979, 0.079], [6.923, 11.741, 1.049]]}}, "notes_on_the_results": {"why_null": "Values of r2scan_gap_ev and hse06_gap_ev that aren't known to be sound are left out."}, "run_times": ["the first learned potential's quench at 0.5 K/ps in LAMMPS, 4 melts to a run, 4 runs (399 to 401 atoms): 6,055 to 7,322 s each on 4 vCPUs (AMD EPYC).", "the second learned potential's quench at 0.5 K/ps in LAMMPS, 16 melts to a run: 5,535 s on 16 vCPUs (AMD EPYC).", "the second learned potential's quench of small cells in LAMMPS, 6 cells to a run: 145 s on 8 vCPUs (AMD EPYC).", "r²SCAN-D3 relaxation of the atoms in the DFT code, 6 cells to a run: 1,549 s on 16 vCPUs (Intel Xeon).", "HSE06 single point, 6 cells to a run: 169 s on 16 vCPUs (Intel Xeon).", "r²SCAN-D3 single point, 6 cells to a run: 47 s on 16 vCPUs (Intel Xeon)."]}